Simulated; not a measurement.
{"material": "P-3m1 Ag₂F(10-10) on Pnma Sn₂S₃(001)", "family": "metals on semiconductors and insulators", "design": {"substrate": "Sn2S3", "film": "Ag2F", "fit": 1}, "method": "One abrupt interface between two stoichiometric slabs in vacuum, at 0 K, with the film strained to the substrate. Indices are on the axes of each space group's standard setting. Each crystal was relaxed beforehand in r²SCAN+rVV10 in VASP. The learned potential PET-MAD ranked its faces and endings, and with D3 chose the arrangement, and but for magnetic metals and some other magnets set the film's thinning and inner displacements and each slab's far face, which DFT holds as they are. r²SCAN+rVV10 in our DFT code (PAW, 480 eV, dipole correction) relaxed up to 6 Å on each side of the interface, and the same atoms of each slab alone, for up to three pairs of endings. The values are those of the pair with the highest work of separation less the cost of its two cuts, which is the potential's less what the bare slabs gain in DFT. Band edges are those of the unstrained bulk crystals in HSE06, plus any spin–orbit shift from r²SCAN in VASP, lined up by the atoms' potentials in each slab's middle, and followed to the interface along any field there.", "check_against_measurements": {"summary": "The barriers were compared with published measurements on 249 pairs, whatever face was measured and with a pair's two barriers related by its measured gap, and were 0.45 eV off for electrons and 0.53 for holes (root mean square), with the largest misses on wide gaps. Their differences between two substrates under one metal beat predicting none, though for electrons only narrowly without the gaps of over 5 eV, but those between two metals on one substrate didn't: they were 0.44 eV off against 0.38, though 70% of those measured at 0.2 eV or more had the right sign. The works were compared with those of 62 pairs, mostly from liquid drops on ceramics or glass and then raised by 28% (the median by which the solid metals' calculated surface energies exceed their liquids' measured surface tensions), and were 0.76 J/m² too high on average, most of all on nitrides, SiC and diamond, and their differences were worse than predicting none (1.04 against 0.54 J/m²). The dipole is unchecked. Where two metals' barriers were calculated to differ by 0.65 eV or more, the measured difference was typically a third of that, so a ranking of metals is the calculation's, and may not hold in real contacts. The 25 electron barriers that were calculated at 0.6 eV or less, with 1.5 eV or more for holes, were 0.5 eV too low on average. About a fifth of the library was added after this comparison: most of its magnets, ordered alloys and semimetals, every crystal of over 24 atoms, and those with Pr, Nd or a noble gas. Eleven electron barriers with those metals, seven of them Cr's, were then 0.77 eV off, or 0.43 without Cr on BN, which was 2.2 eV too low. Three more were stopped unfinished.", "properties": {"electron barrier": {"bar": "missed, with an error in a change of substrate of 0.63 eV, against a bar of 0.40 and 1.31 for predicting no change", "least_change_taken_as_resolved": "0.65 eV"}, "hole barrier": {"bar": "missed, with an error in a change of substrate of 0.80 eV, against a bar of 0.40 and 1.71 for predicting no change", "least_change_taken_as_resolved": "0.8 eV"}}, "failed": {"a barrier's change between two metals on one substrate": "an error of 0.44 eV, against a bar of 0.40 and 0.38 for predicting no change", "work of separation": "an error in a change of 1.04 J/m², against a bar of 0.45 and 0.54 for predicting no change"}}, "known_limit": "Against measurements of liquid metals on crystals with a gap, this method's works of separation did worse than predicting no change. They are those of ideal, clean faces, and can be many times the measured ones, above all on diamond, SiC and nitrides.", "warnings": ["Nothing tests how far the two crystals would react in time, or whether this interface could be grown. Other faces, endings or oxygen contents can give very different values."], "substrate": {"formula": "Sn2S3", "space_group": "Pnma", "lattice_lengths_A": [8.954, 3.755, 14.103], "face": "(001)", "cells_in_the_ending": 1, "outer_planes_before_relaxing": "S, Sn at 0.6 Å, S at 1.5 Å, Sn at 2.3 Å", "on_the_relaxed_bare_face": "each element's outermost atom lies at a depth of 0.0 Å for S and 0.7 Å for Sn", "hse06_gap_eV": 1.22, "r2scan_rvv10_gap_without_spin_orbit_coupling_eV": 0.81, "spin_orbit_coupling_included": true, "bare_ionisation_energy_eV": 5.61, "bare_electron_affinity_eV": 4.39}, "film": {"formula": "Ag2F", "space_group": "P-3m1", "lattice_lengths_A": [2.97, 2.97, 5.714], "face": "(10-10)", "cells_in_the_ending": 1, "outer_planes_before_relaxing": "Ag, F at 0.9 Å, Ag at 1.7 Å, Ag at 2.6 Å", "on_the_relaxed_bare_face": "each element's outermost atom lies at a depth of 0.0 Å for F and 0.2 Å for Ag", "note": "The lattice lengths are the unstrained crystal's, and the bare levels the strained film's.", "bare_work_function_eV": 4.98}, "fit": "6 cells of Ag₂F(10-10) on 3 of Sn₂S₃(001), with [1-210] along [100], in 100.9 Å² and 210 atoms; the film is strained by +0.5% and −1.4% in the plane and +1.1% along its normal", "values": {"electron_barrier_eV": 0.38, "hole_barrier_eV": 0.85, "work_of_separation_J_per_m2": 0.62, "shortest_distance_across_A": 2.13, "interface_dipole_eV": 0.21}, "standard_errors": {}, "definitions": {"electron_barrier_eV": "The substrate's conduction edge less the Fermi level.", "hole_barrier_eV": "The Fermi level less the substrate's valence edge.", "work_of_separation_J_per_m2": "The energy to part the interface into two relaxed slabs, with the film still strained.", "shortest_distance_across_A": "The shortest distance between an atom of the substrate and one of the film.", "interface_dipole_eV": "How far joining raises the film's levels against the substrate's, from where a common vacuum level puts them."}, "search": ["the learned potential PET-MAD, with D3's dispersion, relaxed 32 placings, and has a work of separation of 0.70 J/m² for this one", "Sn₂S₃ ends, before relaxing and in one cell of its face, in S, Sn at 0.6 Å, S at 1.5 Å, Sn at 2.3 Å", "Ag₂F ends, before relaxing and in one cell of its face, in Ag, F at 0.9 Å, Ag at 1.7 Å, Ag at 2.6 Å"], "other_endings": [], "bonding": "shortest distance across 2.13 Å (F–Sn, the film's atom first); contacts within 1.17 times their covalent radii and 0.7 Å of both atoms' shortest: F–Sn 2.0 per nm² at 2.13–2.15 Å, Ag–S 4.0 per nm² at 2.37–2.74 Å, Ag–Sn 2.0 per nm² at 2.80–2.85 Å", "structure": {"cell_A": [[0.0, 8.954, 0.0], [-11.266, 0.0, 0.0], [0.0, 0.0, 53.76]], "symbols": "S Sn S Sn S S Sn S Sn S S Sn S Sn S S Sn S Sn S S Sn S Sn S S Sn S Sn S S Sn S Sn S S Sn S Sn S S Sn S Sn S S Sn S Sn S S Sn S Sn S S Sn S Sn S S Sn S Sn S S Sn S Sn S S Sn S Sn S S Sn S Sn S S Sn S Sn S S Sn S Sn S S Sn S Sn S S Sn S Sn S S Sn S Sn S S Sn S Sn S S Sn S Sn S S Sn S Sn S Ag F Ag Ag F Ag Ag F Ag Ag F Ag Ag F Ag Ag F Ag Ag F Ag Ag F Ag Ag F Ag Ag F Ag Ag F Ag Ag F Ag Ag F Ag Ag F Ag Ag F Ag Ag F Ag Ag F Ag Ag F Ag Ag F Ag Ag F Ag Ag F Ag Ag F Ag Ag F Ag Ag F Ag Ag F Ag Ag F Ag Ag F Ag Ag F Ag Ag F Ag Ag F Ag", "substrate_atoms": 120, "positions_from_the_learned_potential_A": [[-4.7, 7.04, 6.71], [-6.57, 8.74, 7.43], [-6.58, 4.22, 8.18], [-4.7, 5.85, 8.92], [-4.7, 1.44, 9.7], [-6.57, 7.45, 9.72], [-6.57, 3.03, 10.45], [-4.69, 4.66, 11.21], [-4.69, 0.17, 12.09], [-6.57, 1.92, 12.71], [-6.57, 6.39, 13.78], [-4.69, 4.65, 14.39], [-4.69, 0.18, 15.27], [-6.57, 7.49, 16.04], [-6.57, 3.02, 16.71], [-4.69, 5.93, 16.82], [-4.69, 1.46, 17.5], [-6.57, 8.78, 18.27], [-6.57, 4.31, 19.14], [-4.69, 2.56, 19.76], [-4.69, 7.04, 20.83], [-6.57, 8.78, 21.45], [-6.57, 4.3, 22.32], [-4.69, 5.94, 23.09], [-4.69, 1.45, 23.76], [-6.57, 7.5, 23.87], [-6.57, 3.01, 24.55], [-4.69, 4.65, 25.32], [-4.69, 0.17, 26.19], [-6.57, 1.92, 26.81], [-6.57, 6.39, 27.88], [-4.69, 4.65, 28.5], [-4.69, 0.18, 29.48], [-6.61, 7.48, 30.14], [-6.55, 3.0, 30.76], [-4.71, 5.96, 30.97], [-4.68, 1.41, 31.71], [-6.66, 8.82, 32.46], [-6.63, 4.41, 32.93], [-4.67, 2.79, 33.76], [-0.94, 7.04, 6.71], [-2.82, 8.74, 7.43], [-2.82, 4.22, 8.18], [-0.94, 5.85, 8.92], [-0.94, 1.44, 9.7], [-2.82, 7.45, 9.72], [-2.82, 3.03, 10.45], [-0.94, 4.66, 11.21], [-0.94, 0.17, 12.09], [-2.82, 1.92, 12.71], [-2.82, 6.39, 13.78], [-0.94, 4.65, 14.39], [-0.94, 0.18, 15.27], [-2.82, 7.49, 16.04], [-2.82, 3.02, 16.71], [-0.94, 5.93, 16.82], [-0.94, 1.46, 17.5], [-2.82, 8.78, 18.27], [-2.82, 4.31, 19.14], [-0.94, 2.56, 19.76], [-0.94, 7.04, 20.83], [-2.82, 8.78, 21.45], [-2.82, 4.3, 22.32], [-0.94, 5.94, 23.09], [-0.94, 1.45, 23.76], [-2.82, 7.5, 23.87], [-2.82, 3.01, 24.55], [-0.94, 4.65, 25.32], [-0.94, 0.17, 26.19], [-2.82, 1.92, 26.81], [-2.82, 6.39, 27.88], [-0.94, 4.65, 28.5], [-0.98, 0.14, 29.32], [-2.79, 7.49, 30.15], [-2.88, 3.02, 30.69], [-0.94, 5.94, 30.97], [-0.84, 1.56, 31.42], [-2.7, 8.85, 32.48], [-2.82, 4.49, 32.82], [-0.8, 3.0, 33.47], [-8.45, 7.04, 6.71], [-10.33, 8.74, 7.43], [-10.33, 4.22, 8.18], [-8.45, 5.85, 8.92], [-8.45, 1.44, 9.7], [-10.33, 7.45, 9.72], [-10.33, 3.03, 10.45], [-8.45, 4.66, 11.21], [-8.45, 0.17, 12.09], [-10.33, 1.92, 12.71], [-10.33, 6.39, 13.78], [-8.45, 4.65, 14.39], [-8.45, 0.18, 15.27], [-10.33, 7.49, 16.04], [-10.33, 3.02, 16.71], [-8.45, 5.93, 16.82], [-8.45, 1.46, 17.5], [-10.33, 8.78, 18.27], [-10.33, 4.31, 19.14], [-8.45, 2.56, 19.76], [-8.45, 7.04, 20.83], [-10.33, 8.78, 21.45], [-10.33, 4.3, 22.32], [-8.45, 5.94, 23.09], [-8.45, 1.45, 23.76], [-10.33, 7.5, 23.87], [-10.33, 3.01, 24.55], [-8.45, 4.65, 25.32], [-8.45, 0.17, 26.19], [-10.33, 1.92, 26.81], [-10.33, 6.39, 27.88], [-8.45, 4.65, 28.5], [-8.41, 0.15, 29.33], [-10.32, 7.51, 30.14], [-10.29, 2.98, 30.48], [-8.45, 5.93, 30.95], [-8.55, 1.5, 31.48], [-10.35, 8.82, 32.35], [-10.3, 5.1, 33.93], [-8.62, 2.81, 33.63], [-4.7, 8.38, 46.88], [-6.47, 0.92, 47.05], [-2.2, 8.38, 45.83], [-4.18, 6.89, 44.56], [-6.03, 8.38, 44.06], [-1.92, 0.91, 42.97], [-4.11, 8.38, 42.1], [-5.84, 0.87, 41.23], [-1.88, 8.35, 40.33], [-4.08, 6.86, 39.52], [-5.74, 8.32, 38.64], [-1.87, 0.84, 37.69], [-3.98, 8.29, 36.71], [-5.61, 6.86, 35.88], [-1.84, 8.53, 34.94], [-10.33, 8.38, 46.88], [-0.83, 0.92, 47.05], [-7.83, 8.38, 45.83], [-9.81, 6.89, 44.56], [-0.4, 8.38, 44.06], [-7.55, 0.91, 42.97], [-9.75, 8.38, 42.1], [-0.2, 0.87, 41.23], [-7.53, 8.36, 40.38], [-9.71, 6.92, 39.52], [-0.08, 8.32, 38.51], [-7.54, 0.82, 37.85], [-9.6, 8.27, 36.53], [-0.14, 6.71, 34.94], [-7.3, 8.3, 34.9], [-4.7, 2.41, 46.88], [-6.47, 3.91, 47.05], [-2.2, 2.41, 45.83], [-4.18, 0.92, 44.56], [-6.03, 2.41, 44.06], [-1.92, 3.9, 42.97], [-4.11, 2.42, 42.1], [-5.84, 3.86, 41.23], [-1.92, 2.37, 40.34], [-4.06, 0.85, 39.49], [-5.8, 2.36, 38.73], [-1.94, 3.95, 37.7], [-4.17, 2.4, 37.04], [-5.65, 0.81, 36.19], [-2.1, 2.37, 35.39], [-10.33, 2.41, 46.88], [-0.83, 3.91, 47.05], [-7.83, 2.41, 45.83], [-9.81, 0.92, 44.56], [-0.4, 2.41, 44.06], [-7.55, 3.9, 42.97], [-9.75, 2.42, 42.1], [-0.2, 3.86, 41.23], [-7.57, 2.37, 40.38], [-9.76, 0.9, 39.46], [-0.26, 2.45, 38.52], [-7.58, 3.79, 37.84], [-9.71, 2.28, 36.84], [-11.25, 0.74, 35.93], [-7.27, 2.1, 35.4], [-4.7, 5.39, 46.88], [-6.47, 6.89, 47.05], [-2.2, 5.4, 45.83], [-4.18, 3.9, 44.56], [-6.03, 5.39, 44.06], [-1.92, 6.88, 42.97], [-4.11, 5.4, 42.1], [-5.84, 6.84, 41.23], [-1.91, 5.37, 40.36], [-4.1, 3.9, 39.55], [-5.89, 5.4, 38.69], [-1.89, 6.91, 37.73], [-4.23, 5.35, 37.01], [-5.92, 3.93, 36.21], [-2.26, 5.68, 35.27], [-10.33, 5.39, 46.88], [-0.83, 6.89, 47.05], [-7.83, 5.4, 45.83], [-9.81, 3.9, 44.56], [-0.4, 5.39, 44.06], [-7.55, 6.88, 42.97], [-9.75, 5.4, 42.1], [-0.2, 6.84, 41.23], [-7.58, 5.36, 40.36], [-9.77, 3.85, 39.49], [-0.23, 5.4, 38.54], [-7.45, 6.97, 37.72], [-9.63, 5.51, 37.11], [-10.89, 4.16, 35.76], [-7.59, 5.57, 35.29]], "relaxed_positions_A": [[-4.7, 7.04, 6.71], [-6.57, 8.74, 7.43], [-6.58, 4.22, 8.18], [-4.7, 5.85, 8.92], [-4.7, 1.44, 9.7], [-6.57, 7.45, 9.72], [-6.57, 3.03, 10.45], [-4.69, 4.66, 11.21], [-4.69, 0.17, 12.09], [-6.57, 1.92, 12.71], [-6.57, 6.39, 13.78], [-4.69, 4.65, 14.39], [-4.69, 0.18, 15.27], [-6.57, 7.49, 16.04], [-6.57, 3.02, 16.71], [-4.69, 5.93, 16.82], [-4.69, 1.46, 17.5], [-6.57, 8.78, 18.27], [-6.57, 4.31, 19.14], [-4.69, 2.56, 19.76], [-4.69, 7.04, 20.83], [-6.57, 8.78, 21.45], [-6.57, 4.3, 22.32], [-4.69, 5.94, 23.09], [-4.69, 1.45, 23.76], [-6.57, 7.5, 23.87], [-6.57, 3.01, 24.55], [-4.69, 4.65, 25.32], [-4.69, 0.17, 26.19], [-6.57, 1.92, 26.81], [-6.57, 6.39, 27.88], [-4.69, 4.65, 28.5], [-4.69, 0.16, 29.45], [-6.59, 7.48, 30.16], [-6.53, 2.99, 30.71], [-4.69, 5.94, 30.97], [-4.68, 1.42, 31.67], [-6.64, 8.82, 32.43], [-6.62, 4.38, 32.93], [-4.65, 2.78, 33.74], [-0.94, 7.04, 6.71], [-2.82, 8.74, 7.43], [-2.82, 4.22, 8.18], [-0.94, 5.85, 8.92], [-0.94, 1.44, 9.7], [-2.82, 7.45, 9.72], [-2.82, 3.03, 10.45], [-0.94, 4.66, 11.21], [-0.94, 0.17, 12.09], [-2.82, 1.92, 12.71], [-2.82, 6.39, 13.78], [-0.94, 4.65, 14.39], [-0.94, 0.18, 15.27], [-2.82, 7.49, 16.04], [-2.82, 3.02, 16.71], [-0.94, 5.93, 16.82], [-0.94, 1.46, 17.5], [-2.82, 8.78, 18.27], [-2.82, 4.31, 19.14], [-0.94, 2.56, 19.76], [-0.94, 7.04, 20.83], [-2.82, 8.78, 21.45], [-2.82, 4.3, 22.32], [-0.94, 5.94, 23.09], [-0.94, 1.45, 23.76], [-2.82, 7.5, 23.87], [-2.82, 3.01, 24.55], [-0.94, 4.65, 25.32], [-0.94, 0.17, 26.19], [-2.82, 1.92, 26.81], [-2.82, 6.39, 27.88], [-0.94, 4.65, 28.5], [-0.98, 0.13, 29.29], [-2.79, 7.49, 30.16], [-2.87, 3.0, 30.66], [-0.93, 5.93, 30.95], [-0.85, 1.55, 31.41], [-2.7, 8.85, 32.44], [-2.77, 4.45, 32.85], [-0.75, 2.97, 33.43], [-8.45, 7.04, 6.71], [-10.33, 8.74, 7.43], [-10.33, 4.22, 8.18], [-8.45, 5.85, 8.92], [-8.45, 1.44, 9.7], [-10.33, 7.45, 9.72], [-10.33, 3.03, 10.45], [-8.45, 4.66, 11.21], [-8.45, 0.17, 12.09], [-10.33, 1.92, 12.71], [-10.33, 6.39, 13.78], [-8.45, 4.65, 14.39], [-8.45, 0.18, 15.27], [-10.33, 7.49, 16.04], [-10.33, 3.02, 16.71], [-8.45, 5.93, 16.82], [-8.45, 1.46, 17.5], [-10.33, 8.78, 18.27], [-10.33, 4.31, 19.14], [-8.45, 2.56, 19.76], [-8.45, 7.04, 20.83], [-10.33, 8.78, 21.45], [-10.33, 4.3, 22.32], [-8.45, 5.94, 23.09], [-8.45, 1.45, 23.76], [-10.33, 7.5, 23.87], [-10.33, 3.01, 24.55], [-8.45, 4.65, 25.32], [-8.45, 0.17, 26.19], [-10.33, 1.92, 26.81], [-10.33, 6.39, 27.88], [-8.45, 4.65, 28.5], [-8.4, 0.12, 29.31], [-10.32, 7.51, 30.13], [-10.3, 2.92, 30.37], [-8.45, 5.92, 30.94], [-8.53, 1.52, 31.44], [-10.33, 8.81, 32.32], [-10.22, 5.21, 33.98], [-8.6, 2.8, 33.56], [-4.75, 8.38, 46.89], [-6.51, 0.93, 47.06], [-2.25, 8.39, 45.84], [-4.22, 6.89, 44.57], [-6.08, 8.38, 44.07], [-1.97, 0.91, 42.99], [-4.16, 8.39, 42.11], [-5.88, 0.88, 41.24], [-1.94, 8.35, 40.36], [-4.11, 6.86, 39.52], [-5.73, 8.33, 38.61], [-1.9, 0.84, 37.72], [-3.99, 8.3, 36.69], [-5.59, 6.83, 35.81], [-1.82, 8.52, 35.02], [-10.38, 8.38, 46.89], [-0.88, 0.93, 47.06], [-7.88, 8.39, 45.84], [-9.86, 6.89, 44.57], [-0.44, 8.38, 44.07], [-7.6, 0.91, 42.99], [-9.79, 8.39, 42.11], [-0.25, 0.88, 41.24], [-7.58, 8.37, 40.41], [-9.74, 6.93, 39.53], [-0.09, 8.32, 38.47], [-7.56, 0.84, 37.89], [-9.56, 8.3, 36.55], [-0.11, 6.76, 34.92], [-7.31, 8.31, 34.92], [-4.75, 2.41, 46.89], [-6.51, 3.91, 47.06], [-2.25, 2.42, 45.84], [-4.22, 0.92, 44.57], [-6.08, 2.41, 44.07], [-1.97, 3.9, 42.99], [-4.16, 2.42, 42.11], [-5.88, 3.86, 41.24], [-1.97, 2.38, 40.38], [-4.09, 0.87, 39.49], [-5.8, 2.37, 38.7], [-1.97, 3.94, 37.74], [-4.15, 2.41, 36.95], [-5.65, 0.8, 36.11], [-1.97, 2.39, 35.43], [-10.38, 2.41, 46.89], [-0.88, 3.91, 47.06], [-7.88, 2.42, 45.84], [-9.86, 0.92, 44.57], [-0.44, 2.41, 44.07], [-7.6, 3.9, 42.99], [-9.79, 2.42, 42.11], [-0.25, 3.86, 41.24], [-7.62, 2.38, 40.41], [-9.79, 0.9, 39.48], [-0.28, 2.43, 38.57], [-7.58, 3.81, 37.87], [-9.74, 2.33, 36.9], [-11.19, 0.79, 35.9], [-7.36, 2.13, 35.47], [-4.75, 5.4, 46.89], [-6.51, 6.9, 47.06], [-2.25, 5.4, 45.84], [-4.22, 3.91, 44.57], [-6.08, 5.4, 44.07], [-1.97, 6.88, 42.99], [-4.16, 5.4, 42.11], [-5.88, 6.85, 41.24], [-1.96, 5.37, 40.39], [-4.13, 3.89, 39.54], [-5.89, 5.39, 38.68], [-1.92, 6.91, 37.77], [-4.22, 5.34, 36.97], [-5.95, 3.96, 36.14], [-2.17, 5.62, 35.32], [-10.38, 5.4, 46.89], [-0.88, 6.9, 47.06], [-7.88, 5.4, 45.84], [-9.86, 3.91, 44.57], [-0.44, 5.4, 44.07], [-7.6, 6.88, 42.99], [-9.79, 5.4, 42.11], [-0.25, 6.85, 41.24], [-7.63, 5.38, 40.39], [-9.79, 3.87, 39.51], [-0.24, 5.4, 38.55], [-7.46, 6.99, 37.77], [-9.62, 5.51, 37.12], [-10.93, 4.22, 35.72], [-7.6, 5.6, 35.32]], "largest_force_eV_per_A": 0.036}, "run_times": ["structure search with the learned potential PET-MAD and D3 (210 atoms): 463 s on 16 vCPUs (AMD EPYC).", "r²SCAN+rVV10 potentials and edges of a bulk crystal in our DFT code (20 atoms): 20 s on 16 vCPUs (AMD EPYC).", "HSE06 band edges of a bulk crystal in our DFT code (20 atoms): 7 s on 60 vCPUs (AMD EPYC).", "r²SCAN+rVV10 relaxation of a slab in our DFT code, 3 runs (90 to 210 atoms): 71 to 767 s each on 16 vCPUs (AMD EPYC, Intel Xeon).", "r²SCAN+rVV10 single point of a slab in our DFT code (210 atoms): 462 s on 60 vCPUs (Intel Xeon).", "r²SCAN+rVV10 single point of a slab in our DFT code, 2 runs (90 to 120 atoms): 228 to 257 s each on 16 vCPUs (Intel Xeon)."]}